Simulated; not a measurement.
{"reaction": "MoO2Br2 + SiCl(CH3)3 → MoO2BrCl + SiBr(CH3)3", "what": "Exchange of ligands in the gas: Br on Mo changes places with Cl on the Si of SiCl(CH3)3.", "about": "One reaction of two uncharged molecules in the gas. The first is a precursor for atomic layer or chemical vapour deposition, a fragment of one or the product of its earlier exchanges, and the other a co-reactant, etchant, by-product or radical that it may meet. Such reactions run where doses overlap, and are only analogues of those on a surface. The reaction was listed by rule, so the same pair may react faster in another way, and its molecules may never have been made. Each is taken as a monomer, though some, such as BH3 and many of Al's, dimerise. Formulas show which atoms are joined, and no multiple bonds.", "method": {"program": "PySCF 2.15.1, in Gaussian basis sets with density fitting. Elements beyond Kr have scalar-relativistic core potentials, and lighter ones no relativity.", "search": "The learned potential OrbMol-v2 searched each molecule's shapes, conformers and spins. It sought the path from random guesses with the bonds half made, and by drawing the free molecules together, and followed each saddle down on both sides. Isomers of one complex are taken to interconvert freely.", "structures": "The lowest few forms of each molecule and the lowest path's saddles were relaxed in ωB97X-D3(BJ), in def2-TZVP with def2-SVP on C and H. So were that path's intermediates, and the reactants' complex and the deepest one where the potential binds them by over 34 kJ/mol, in one whole spin. That functional also gave the harmonic vibrations (by finite differences), the dipoles, the Mayer bond orders and the Hirshfeld charges, whose free atoms are spherical, spin-restricted Hartree–Fock ones.", "energies": "Single points on those structures in def2-TZVPD, with no counterpoise correction. ωB97M-V is the main method, and each molecule has the spin that is lowest in it. Open shells are unrestricted, and so is a singlet saddle, pair's complex or molecule with a partly filled d shell, where ωB97X-D3(BJ) finds that lower. Those states were tested for stability only in that functional, from which the others start. The d⁰ molecules of Cr, Ru and Os were tested too, unless a doubt says otherwise, but are taken as open shells only where all four functionals prefer that by 8 kJ/mol or more, since exact exchange favours it. Other singlet molecules are restricted and untested. r²SCAN has no exact exchange, and usually puts barriers too low. Spin–orbit coupling is left out, but for the levels of free O, OH and halogen atoms, which are from separate first-order PBE0 runs in our DFT code.", "CCSD(T)": "On restricted Hartree–Fock orbitals with a frozen core, in def2-TZVPP, plus MP2's change on going to def2-QZVPP. It isn't extrapolated to a complete basis. Transition metals' outer s and p shells, and the d shells of Ga to Br and In to I, are correlated in these valence bases with no counterpoise correction, which overbinds their saddles and complexes (by up to 26 kJ/mol, or 39%, in a few tests in MP2).", "thermal_terms": "Ideal gases at 1 bar, of rigid rotors with unscaled harmonic vibrations, each in one conformer. The entropy of modes under about 100 cm⁻¹ is damped by Grimme's formula. All the methods share these terms.", "rates": "Transition-state theory from the free reactants over each saddle, with Eckart's tunnelling. That is in series with their meeting, as hard spheres 5 Å across, and with the products' parting, by detailed balance with such a meeting (or for a single product, with its falling apart at kT/h). They're forward rates, in the limit of high pressure, with any complex in a steady state. An error of 10 kJ/mol changes one eightfold at 300 °C. The shared entropies' error can be tenfold too, and isn't in the spread."}, "known_errors": ["Against measurements on small molecules, ωB97M-V missed three of our five marks. Its reaction enthalpies are off by 7 kJ/mol on average (8%) in 27 cases with no transition metal, which passed, and by 20 (24%) in 14 with one, which missed. Its 16 rates of abstraction are off threefold on average, which passed. Its 12 other rates are off twentyfold, and their changes between like cases by 106%, which missed. The worst are its only two of transition metals: Ti(NMe2)4 with NH3 is ten million times too slow, for no known reason, and Fe(CO)4 with H2, which changes spin, 20,000 times too fast. Its 20 activation energies are off by 7 kJ/mol (42%), which missed. In that order CCSD(T), which lacks that Ti case, is off by 6%, 16%, elevenfold, eightfold and 21%. Four more cases have no calculated rate. Nearly all the rates are of silanes and germanes, and none is of Mo, W, Ru, Rh or Ir, nor of an exchange between centres, a silylation, an addition to an oxo or a transfer of O.", "In 47 random cases with a rate, most of them small, a separate search from other random starts gave one over ten times higher in 1 (2%), by 300,000 times, and over ten times lower in 2.", "DFT refines only the potential's lowest saddle for a stage, unless that fails. "], "molecules": {"MoO2Br2": {"spin": "singlet", "reacting_bonds": ["Mo–Br 2.38 Å, order 1.03"], "charges_e": ["Mo +0.83"], "dipole_D": 1.25, "symmetry_number": 2}, "SiCl(CH3)3": {"spin": "singlet", "reacting_bonds": ["Si–Cl 2.08 Å, order 1.09"], "charges_e": ["Si +0.39"], "dipole_D": 2.32, "symmetry_number": 3}, "MoO2BrCl": {"spin": "singlet", "reacting_bonds": ["Mo–Cl 2.24 Å, order 1.00"], "charges_e": ["Mo +0.86"], "dipole_D": 1.15, "symmetry_number": 1}, "SiBr(CH3)3": {"spin": "singlet", "reacting_bonds": ["Si–Br 2.24 Å, order 1.06"], "charges_e": ["Si +0.37"], "dipole_D": 2.55, "symmetry_number": 3}}, "reaction_enthalpy_at_298_K_kJ_mol": {"ωB97M-V": 7.8, "PW6B95-D3(BJ)": 9.4, "PBE0-D3(BJ)": 7.7, "r²SCAN-D4": 8.2, "CCSD(T)": 9.6, "range": "1.9 kJ/mol, 22% of their mean size", "signs": "agree"}, "of_which_zero_point_kJ_mol": 0.2, "reaction_entropy_at_298_K_J_mol_K": 6.6, "ωB97M-V_reaction_free_energy_at_1_bar_kJ_mol": {"100 °C": 5.2, "200 °C": 4.4, "300 °C": 3.6, "400 °C": 2.8}, "paths": [{"whole_spin": "singlet", "tries": 128, "path": "The lowest found. A lower one may exist.", "stages": [{"saddle_between": "the reactants' complex and the products' complex, by descents in DFT", "imaginary_mode_cm-1": "146i", "enthalpy_over_the_free_reactants_at_298_K_kJ_mol": {"ωB97M-V": 101.5, "PW6B95-D3(BJ)": 99.6, "PBE0-D3(BJ)": 99.8, "r²SCAN-D4": 108.0, "range": "8.4 kJ/mol, 8% of their mean size", "signs": "agree"}, "of_which_zero_point_kJ_mol": 3.2, "entropy_at_298_K_J_mol_K": -179.3, "parting": ["Mo–Br 2.57 Å, order 0.69", "Si–Cl 2.49 Å, order 0.48"], "forming": ["Mo–Cl 2.48 Å, order 0.62", "Si–Br 2.67 Å, order 0.46"], "charge_on_the_first_reactants_atoms_e": -0.09, "structure_Å": "Mo 0.00 0.00 0.00; Br -0.28 1.35 2.01; Br -0.65 -1.87 -1.63; O -0.37 1.14 -1.16; O 1.63 -0.27 -0.05; C 0.96 -3.82 0.73; H 1.30 -4.87 0.74; H 1.09 -3.41 1.74; H 1.61 -3.26 0.04; Si -0.81 -3.80 0.21; C -1.12 -4.87 -1.30; H -1.11 -5.92 -0.96; H -2.11 -4.67 -1.74; H -0.36 -4.73 -2.07; C -2.01 -4.47 1.47; H -1.96 -5.58 1.44; H -3.05 -4.19 1.21; H -1.80 -4.13 2.49; Cl -1.30 -1.63 1.33"}]}], "rates": {"°C": [100, 200, 300, 400], "log10_rate_constant_cm3_per_molecule_and_s": {"ωB97M-V": [-30.1, -27.0, -25.0, -23.5], "PW6B95-D3(BJ)": [-29.8, -26.8, -24.8, -23.4], "PBE0-D3(BJ)": [-29.9, -26.8, -24.8, -23.4], "r²SCAN-D4": [-31.0, -27.7, -25.6, -24.0], "range": [1.2, 0.9, 0.8, 0.6]}, "ωB97M-V_log10_chance_per_collision": [-20.5, -17.5, -15.5, -14.1], "ωB97M-V_limited_at_300_°C_by": "a saddle", "ωB97M-V_tunnelling_factor_at_the_highest_saddle": [1.0, 1.0, 1.0, 1.0]}, "run_times": ["search over shapes, conformers and spins, with the learned potential OrbMol-v2, 4 runs (5 to 14 atoms): 17 to 29 s each on 4 vCPUs (AMD EPYC).", "ωB97X-D3(BJ) relaxations and vibrations, and single points in four functionals, in PySCF, 4 runs (5 to 14 atoms): 234 to 280 s each on 8 vCPUs (AMD EPYC, Intel Xeon).", "search for a reaction's path, with the learned potential OrbMol-v2, 2 runs (19 atoms): 348 to 652 s each on 16 vCPUs (AMD EPYC, Intel Xeon).", "ωB97X-D3(BJ) saddle search and vibrations, and single points in four functionals, in PySCF (19 atoms): 6,450 s on 16 vCPUs (Intel Xeon).", "CCSD(T) in a triple-zeta basis, and MP2 in that and a quadruple-zeta one, in PySCF, 2 runs (5 atoms): 351 to 796 s each on 8 vCPUs (AMD EPYC).", "CCSD(T) in a triple-zeta basis, and MP2 in that and a quadruple-zeta one, in PySCF, 2 runs (14 atoms): 504 to 935 s each on 16 vCPUs (AMD EPYC)."]}